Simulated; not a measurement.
{"material": "amorphous As₃₂S₆₈", "family": "chalcogenide glasses", "design": {"Ge": 0, "As": 32, "Sb": 0, "Si": 0, "Ga": 0, "chalcogens": {"S": 100}}, "nominal_atomic_percent": {"As": 32, "S": 68.0}, "method": "One small cell of this glass, which a learned potential quenched from the melt. r²SCAN-D3 in the DFT code relaxed the atoms without spin, in a cell whose volume the potential had set, and HSE06 was run on the result. A gap lies between a cell's highest filled and lowest empty levels at Γ. The gap without tail states leaves about four orbitals per hundred atoms out of each band. The formation energy is from the elements' crystals, with no correction. The quench is many orders of magnitude faster than any real melt's, and the glass has no hydrogen or pores, so a deposited film may be denser or lighter. This composition may crystallise or unmix when it is really melted. In tests r²SCAN-D3 lowered the potential's resting cells by 20 to 75 meV/atom, so the potential's structures are approximate.", "check_against_measurements": "None of these values has been checked against measurements.", "atoms_in_the_cell": {"As": 26, "S": 55}, "shows_crystalline_order": false, "formation_energy_ev_per_atom": -0.042, "r2scan_gap_ev": 1.4, "r2scan_gap_without_tail_states_ev": 2.287, "hse06_gap_ev": 2.05, "hse06_gap_without_tail_states_ev": 2.925, "relaxation": {"converged": true, "steps": 16, "energy_change_ev": -2.503, "largest_force_left_ev_per_angstrom": 0.053}, "structure_from_the_learned_potential": {"cubic_cell_side_angstrom": 13.04, "positions_angstrom": {"As": [[9.305, 6.639, 3.882], [0.914, 9.059, 1.972], [11.261, 4.008, 7.404], [9.145, 9.081, 5.841], [7.238, 10.359, 10.073], [4.543, 4.272, 4.135], [4.503, 12.536, 10.477], [0.406, 2.721, 9.745], [4.209, 9.471, 3.239], [4.2, 1.21, 7.601], [1.25, 12.565, 8.097], [7.547, 3.272, 2.193], [9.585, 11.258, 12.368], [6.028, 10.721, 5.516], [10.507, 4.575, 12.168], [6.424, 1.634, 12.55], [12.602, 11.092, 10.523], [5.861, 3.992, 9.902], [8.533, 2.687, 6.565], [12.126, 2.061, 1.043], [7.048, 6.843, 10.494], [11.731, 0.153, 4.424], [1.519, 0.303, 3.01], [9.227, 0.309, 2.105], [11.107, 12.377, 7.708], [2.207, 6.662, 5.339]], "S": [[7.17, 5.423, 8.719], [7.525, 3.002, 11.081], [11.699, 5.456, 10.42], [0.867, 8.172, 6.457], [11.319, 10.077, 0.287], [6.029, 11.411, 11.717], [1.899, 0.98, 9.73], [2.477, 9.378, 0.335], [12.461, 4.087, 0.14], [10.363, 6.803, 9.575], [8.166, 6.282, 0.783], [8.122, 7.054, 5.772], [12.614, 12.239, 2.552], [4.368, 1.504, 11.59], [7.924, 10.294, 4.349], [1.265, 2.185, 1.802], [8.373, 11.415, 1.228], [3.334, 12.352, 1.203], [4.034, 2.005, 4.362], [7.291, 1.133, 2.962], [1.428, 6.819, 2.0], [11.657, 1.533, 10.676], [5.437, 1.359, 5.685], [2.031, 9.748, 3.84], [2.174, 11.383, 12.956], [11.064, 10.511, 8.952], [8.58, 9.375, 11.593], [2.848, 5.294, 7.032], [4.946, 11.565, 3.698], [5.876, 0.299, 8.848], [11.259, 7.296, 7.792], [4.945, 8.737, 5.258], [12.247, 9.172, 11.73], [0.581, 5.16, 4.75], [8.815, 12.362, 7.49], [0.275, 7.092, 8.095], [8.601, 0.48, 5.852], [11.69, 11.344, 5.766], [10.647, 8.412, 4.278], [5.899, 8.588, 9.548], [9.77, 2.646, 8.461], [5.681, 3.254, 0.936], [0.001, 2.595, 7.533], [10.336, 3.436, 5.404], [5.262, 5.685, 11.29], [7.888, 7.604, 2.327], [9.342, 1.619, 0.336], [12.877, 6.098, 3.071], [1.411, 10.641, 9.309], [0.619, 1.129, 5.005], [12.622, 0.692, 12.284], [3.239, 12.283, 7.033], [10.162, 6.525, 0.283], [4.724, 4.753, 6.36], [6.803, 4.354, 4.1]]}}, "structure_relaxed_by_dft": {"cubic_cell_side_angstrom": 13.04, "positions_angstrom": {"As": [[9.707, 6.5, 3.579], [1.299, 8.913, 1.972], [10.784, 3.672, 7.348], [9.532, 8.737, 5.837], [7.13, 10.826, 10.172], [4.345, 4.062, 4.175], [4.523, 0.055, 10.506], [0.234, 2.547, 9.606], [4.484, 9.069, 3.606], [3.991, 1.092, 7.359], [1.393, 12.153, 8.288], [7.459, 3.441, 2.353], [9.538, 11.281, 12.47], [6.338, 10.401, 5.788], [10.093, 4.48, 11.901], [6.256, 2.292, 12.5], [12.559, 10.963, 10.63], [5.108, 4.621, 9.874], [8.39, 2.172, 6.095], [11.682, 2.181, 0.987], [6.286, 7.38, 10.558], [12.184, 0.004, 4.54], [1.585, 0.626, 2.763], [9.335, 0.421, 2.208], [11.242, 12.111, 7.649], [2.432, 6.759, 5.538]], "S": [[6.393, 6.086, 8.693], [6.948, 3.843, 10.997], [11.434, 5.165, 10.172], [1.326, 8.334, 6.788], [11.148, 9.965, 0.39], [6.14, 12.147, 11.757], [1.828, 0.94, 9.635], [2.934, 9.576, 0.511], [11.893, 4.273, 0.216], [10.531, 6.801, 9.16], [7.927, 6.307, 0.614], [8.714, 6.6, 5.608], [12.868, 12.291, 2.44], [4.15, 1.864, 11.84], [8.094, 9.807, 4.466], [1.502, 2.531, 1.928], [8.431, 11.541, 1.374], [3.38, 12.631, 1.7], [4.236, 1.764, 4.115], [7.393, 1.238, 3.072], [1.783, 6.684, 1.724], [11.569, 1.356, 10.641], [5.415, 1.016, 5.595], [2.257, 9.547, 3.92], [2.449, 11.566, 0.256], [11.217, 10.252, 8.909], [8.225, 9.59, 11.723], [2.782, 5.134, 7.103], [5.22, 11.188, 3.984], [5.754, 0.981, 8.789], [11.711, 6.741, 7.544], [5.052, 8.501, 5.734], [12.141, 9.095, 11.846], [0.883, 5.317, 4.659], [8.981, 11.971, 7.393], [0.568, 7.301, 8.344], [8.693, 12.916, 5.632], [11.983, 11.107, 5.691], [10.962, 8.318, 4.131], [5.565, 9.288, 9.554], [9.206, 2.266, 8.209], [5.542, 3.597, 1.177], [12.701, 2.387, 7.442], [10.314, 3.062, 5.199], [4.337, 6.354, 11.146], [8.187, 7.589, 2.171], [9.482, 1.722, 0.359], [0.188, 6.129, 2.907], [1.588, 10.498, 9.828], [1.323, 0.624, 4.974], [12.634, 0.935, 12.331], [3.457, 11.895, 7.431], [9.517, 6.628, 12.331], [4.613, 4.495, 6.385], [6.587, 4.444, 4.164]]}}, "run_times": ["a learned potential's quench at 0.5 K/ps in LAMMPS, 4 melts to a run, 4 runs (400 atoms): 6,126 to 6,547 s each on 4 vCPUs (AMD EPYC).", "a learned potential's quench of 6 small cells in LAMMPS (81 atoms): 307 s on 4 vCPUs (AMD EPYC).", "r²SCAN-D3 relaxation, 6 runs (81 to 82 atoms): 85 to 396 s each on 16 vCPUs (AMD EPYC, Intel Xeon).", "r²SCAN-D3 single point, 6 runs (81 to 82 atoms): 8 to 26 s each on 16 vCPUs (AMD EPYC, Intel Xeon).", "HSE06 single point, 6 runs (81 to 82 atoms): 21 to 49 s each on 16 vCPUs (AMD EPYC, Intel Xeon)."]}